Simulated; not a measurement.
{"material": "P4₂/nmc ZrO₂(001) on P4/nmm LaOF(001)", "family": "junctions of semiconductors and insulators", "design": {"substrate": "LaOF", "film": "ZrO2 P4_2/nmc", "fit": 1}, "method": "One abrupt interface between two stoichiometric slabs in vacuum, at 0 K, with the film strained to the substrate. Indices are on the axes of each space group's standard setting. Each crystal was relaxed beforehand in r²SCAN+rVV10 in VASP. The learned potential PET-MAD ranked its faces and endings, and with D3 chose the arrangement, and but for magnetic metals and some other magnets set the film's thinning and inner displacements and each slab's far face, which DFT holds as they are. r²SCAN+rVV10 in our DFT code (PAW, 480 eV, dipole correction) relaxed up to 6 Å on each side of the interface, and the same atoms of each slab alone, for up to three pairs of endings. The values are those of the pair with the highest work of separation less the cost of its two cuts, which is the potential's less what the bare slabs gain in DFT. Band edges are those of the unstrained bulk crystals in HSE06, plus any spin–orbit shift from r²SCAN in VASP, lined up by the atoms' potentials in each slab's middle, and followed to the interface along any field there.", "check_against_measurements": {"summary": "The valence offsets were compared with published measurements on 103 pairs, whatever face was measured, and the conduction offsets on 40, many of them derived from measured gaps. They were 0.91 and 0.93 eV off (root mean square). Half of the valence offsets were within 0.38 eV, but 19 missed by over 1 eV, and the worst by 3.9 eV. Sorted afterwards, those with a face that is said to be made neutral by a partly filled plane, or with a warning of a field, did no better than predicting no change, and those with a gap of over 6 eV were about 1.2 eV off. The work and the dipole are unchecked. About a fifth of the library was added after this comparison: most of its magnets, ordered alloys and semimetals, every crystal of over 24 atoms, and those with Pr, Nd or a noble gas.", "properties": {"valence offset": {"bar": "missed, with a mean error in a change of 0.92 eV, against a bar of 0.35 and 1.76 for predicting no change", "least_change_taken_as_resolved": "0.95 eV"}, "conduction offset": {"bar": "missed, with a mean error in a change of 0.70 eV, against a bar of 0.35 and 1.42 for predicting no change", "least_change_taken_as_resolved": "0.95 eV"}}}, "warnings": ["Nothing tests how far the two crystals would react in time, or whether this interface could be grown. Other faces, endings or oxygen contents can give very different values."], "caution": "Some of these results are doubtful; see the notes after them.", "substrate": {"formula": "LaOF", "space_group": "P4/nmm", "lattice_lengths_A": [4.059, 4.059, 5.797], "face": "(001)", "cells_in_the_ending": 1, "outer_planes_before_relaxing": "F, La at 1.6 Å, O₂ at 2.9 Å (the cut goes through a plane of F₂, and leaves it partly filled, with F)", "on_the_relaxed_bare_face": "each element's outermost atom lies at a depth of 0.0 Å for F, 1.4 Å for La and 2.5 Å for O", "hse06_gap_eV": 6.39, "r2scan_rvv10_gap_without_spin_orbit_coupling_eV": 5.02, "spin_orbit_coupling_included": true, "bare_ionisation_energy_eV": 7.43, "bare_electron_affinity_eV": 1.04}, "film": {"formula": "ZrO2", "space_group": "P4_2/nmc", "lattice_lengths_A": [3.596, 3.596, 5.201], "face": "(001)", "cells_in_the_ending": 1, "outer_planes_before_relaxing": "O, Zr at 1.0 Å, O at 2.1 Å, O at 2.6 Å", "on_the_relaxed_bare_face": "each element's outermost atom lies at a depth of 0.0 Å for O and 0.9 Å for Zr", "note": "The lattice lengths are the unstrained crystal's, and the bare levels the strained film's.", "hse06_gap_eV": 5.69, "r2scan_rvv10_gap_without_spin_orbit_coupling_eV": 4.58, "spin_orbit_coupling_included": true, "bare_ionisation_energy_eV": 8.89, "bare_electron_affinity_eV": 3.2}, "fit": "5 cells of ZrO₂(001) on 4 of LaOF(001), with [120] along [100], in 65.9 Å² and 201 atoms; the film is strained by +1.0% and +1.0% in the plane and −0.2% along its normal", "values": {"valence_offset_eV": -0.9, "conduction_offset_eV": -1.6, "work_of_separation_J_per_m2": 1.73, "shortest_distance_across_A": 2.15, "interface_dipole_eV": 0.56, "alignment": "staggered (type II), with the lower conduction edge in ZrO₂ and the higher valence edge in LaOF"}, "standard_errors": {}, "definitions": {"valence_offset_eV": "The film's valence edge less the substrate's.", "conduction_offset_eV": "The film's conduction edge less the substrate's.", "work_of_separation_J_per_m2": "The energy to part the interface into two relaxed slabs, with the film still strained.", "shortest_distance_across_A": "The shortest distance between an atom of the substrate and one of the film.", "interface_dipole_eV": "How far joining raises the film's levels against the substrate's, from where a common vacuum level puts them."}, "search": ["the learned potential PET-MAD, with D3's dispersion, relaxed 32 placings, and has a work of separation of 1.79 J/m² for this one", "LaOF ends, before relaxing and in one cell of its face, in F, La at 1.6 Å, O₂ at 2.9 Å (the cut goes through a plane of F₂, and leaves it partly filled, with F)", "ZrO₂ ends, before relaxing and in one cell of its face, in O, Zr at 1.0 Å, O at 2.1 Å, O at 2.6 Å"], "other_endings": [], "bonding": "shortest distance across 2.15 Å (Zr–F, the film's atom first); contacts within 1.17 times their covalent radii and 0.7 Å of both atoms' shortest: Zr–F 9.1 per nm² at 2.15–2.56 Å, O–La 10.6 per nm² at 2.49–3.15 Å", "structure": {"cell_A": [[8.117, 0.0, 0.0], [0.0, 8.117, 0.0], [0.0, 0.0, 56.0]], "symbols": "F La O O La F F La O O La F F La O O La F F La O O La F F La O O La F F La O O La F F La O O La F F La O O La F F La O O La F F La O O La F F La O O La F F La O O La F F La O O La F F La O O La F F La O O La F F La O O La F O Zr O O Zr O O Zr O O Zr O O Zr O O Zr O O Zr O O Zr O O Zr O O Zr O O Zr O O Zr O O Zr O O Zr O O Zr O O Zr O O Zr O O Zr O O Zr O O Zr O O Zr O O Zr O O Zr O O Zr O O Zr O O Zr O O Zr O O Zr O O Zr O O Zr O O Zr O O Zr O O Zr O O Zr O O Zr O", "substrate_atoms": 96, "positions_from_the_learned_potential_A": [[0.03, 8.12, 7.48], [8.12, 2.02, 8.84], [8.12, 0.0, 10.23], [2.03, 2.03, 9.99], [2.02, 8.12, 11.37], [0.0, 0.0, 13.03], [2.03, 2.03, 13.03], [0.0, 2.03, 14.67], [0.0, 0.0, 15.93], [2.03, 2.03, 15.93], [2.03, 0.0, 17.18], [0.0, 0.0, 18.83], [2.03, 2.03, 18.83], [0.0, 2.03, 20.47], [0.0, 0.0, 21.73], [2.03, 2.03, 21.73], [2.03, 0.0, 22.98], [0.0, 0.0, 24.62], [2.03, 2.03, 24.62], [8.1, 2.03, 26.28], [0.02, 0.01, 27.49], [2.02, 2.01, 27.59], [1.99, 8.11, 28.79], [6.64, 1.91, 30.21], [0.03, 4.06, 7.48], [8.12, 6.08, 8.84], [8.12, 4.06, 10.23], [2.03, 6.09, 9.99], [2.02, 4.06, 11.37], [0.0, 4.06, 13.03], [2.03, 6.09, 13.03], [0.0, 6.09, 14.67], [0.0, 4.06, 15.93], [2.03, 6.09, 15.93], [2.03, 4.06, 17.18], [0.0, 4.06, 18.83], [2.03, 6.09, 18.83], [0.0, 6.09, 20.47], [0.0, 4.06, 21.73], [2.03, 6.09, 21.73], [2.03, 4.06, 22.98], [0.0, 4.06, 24.62], [2.03, 6.09, 24.62], [8.11, 6.08, 26.28], [0.0, 4.04, 27.51], [2.01, 6.12, 27.57], [1.99, 4.07, 28.76], [8.11, 5.17, 30.19], [4.08, 8.12, 7.48], [4.06, 2.02, 8.84], [4.06, 0.0, 10.23], [6.09, 2.03, 9.99], [6.08, 8.12, 11.37], [4.06, 0.0, 13.03], [6.09, 2.03, 13.03], [4.06, 2.03, 14.67], [4.06, 0.0, 15.93], [6.09, 2.03, 15.93], [6.09, 0.0, 17.18], [4.06, 0.0, 18.83], [6.09, 2.03, 18.83], [4.06, 2.03, 20.47], [4.06, 0.0, 21.73], [6.09, 2.03, 21.73], [6.09, 0.0, 22.98], [4.06, 0.0, 24.62], [6.09, 2.03, 24.62], [4.06, 2.03, 26.32], [4.07, 8.11, 27.58], [6.08, 2.05, 27.5], [6.16, 0.0, 28.8], [3.92, 3.15, 30.27], [4.08, 4.06, 7.48], [4.06, 6.08, 8.84], [4.06, 4.06, 10.23], [6.09, 6.09, 9.99], [6.08, 4.06, 11.37], [4.06, 4.06, 13.03], [6.09, 6.09, 13.03], [4.06, 6.09, 14.67], [4.06, 4.06, 15.93], [6.09, 6.09, 15.93], [6.09, 4.06, 17.18], [4.06, 4.06, 18.83], [6.09, 6.09, 18.83], [4.06, 6.09, 20.47], [4.06, 4.06, 21.73], [6.09, 6.09, 21.73], [6.09, 4.06, 22.98], [4.06, 4.06, 24.62], [6.09, 6.09, 24.62], [4.07, 6.11, 26.31], [4.04, 4.09, 27.54], [6.11, 6.08, 27.52], [6.08, 4.07, 28.82], [5.67, 6.35, 30.43], [5.47, 6.56, 48.52], [3.85, 7.37, 47.59], [4.66, 0.88, 46.67], [5.47, 6.56, 45.92], [6.29, 0.06, 44.96], [4.67, 0.89, 43.97], [5.49, 6.58, 43.34], [3.87, 7.38, 42.35], [4.67, 0.89, 41.32], [5.49, 6.57, 40.78], [6.3, 0.08, 39.75], [4.68, 0.89, 38.73], [5.49, 6.57, 38.19], [3.87, 7.38, 37.16], [4.67, 0.89, 36.1], [5.53, 6.59, 35.59], [6.28, 0.08, 34.51], [4.62, 0.81, 33.48], [5.42, 6.53, 32.99], [3.78, 7.13, 31.97], [4.34, 0.55, 30.79], [2.22, 0.07, 48.52], [0.6, 0.88, 47.59], [1.41, 2.5, 46.67], [2.23, 0.07, 45.92], [3.04, 1.68, 44.96], [1.43, 2.51, 43.97], [2.25, 0.08, 43.34], [0.62, 0.89, 42.35], [1.43, 2.51, 41.32], [2.24, 0.08, 40.78], [3.05, 1.7, 39.75], [1.43, 2.52, 38.73], [2.24, 0.08, 38.19], [0.62, 0.89, 37.16], [1.45, 2.49, 36.14], [2.26, 0.04, 35.5], [3.08, 1.71, 34.58], [1.42, 2.5, 33.58], [2.17, 0.0, 32.81], [0.56, 1.04, 31.97], [1.4, 2.64, 30.93], [3.85, 3.31, 48.52], [2.22, 4.13, 47.59], [3.03, 5.75, 46.67], [3.85, 3.31, 45.92], [4.67, 4.93, 44.96], [3.05, 5.76, 43.97], [3.87, 3.33, 43.34], [2.24, 4.14, 42.35], [3.05, 5.76, 41.32], [3.86, 3.33, 40.78], [4.68, 4.95, 39.75], [3.05, 5.76, 38.73], [3.87, 3.33, 38.19], [2.24, 4.14, 37.16], [3.14, 5.73, 36.16], [3.89, 3.31, 35.59], [4.69, 4.98, 34.63], [3.02, 5.69, 33.57], [3.89, 3.24, 33.0], [2.28, 4.08, 32.09], [2.83, 5.68, 30.88], [0.6, 4.94, 48.52], [7.09, 5.75, 47.59], [7.9, 7.37, 46.67], [0.6, 4.94, 45.92], [1.42, 6.55, 44.96], [7.92, 7.38, 43.97], [0.62, 4.95, 43.34], [7.11, 5.76, 42.35], [7.92, 7.38, 41.32], [0.62, 4.95, 40.78], [1.43, 6.57, 39.75], [7.92, 7.39, 38.73], [0.62, 4.95, 38.19], [7.11, 5.76, 37.16], [7.97, 7.36, 36.08], [0.68, 4.94, 35.57], [1.34, 6.61, 34.49], [7.86, 7.39, 33.43], [0.64, 4.94, 32.92], [6.99, 5.52, 32.02], [0.23, 7.97, 30.5], [7.09, 1.69, 48.52], [5.47, 2.5, 47.59], [6.28, 4.13, 46.67], [7.1, 1.69, 45.92], [7.91, 3.31, 44.96], [6.3, 4.14, 43.97], [7.12, 1.71, 43.34], [5.49, 2.51, 42.35], [6.3, 4.14, 41.32], [7.11, 1.7, 40.78], [7.92, 3.32, 39.75], [6.3, 4.14, 38.73], [7.11, 1.7, 38.19], [5.49, 2.51, 37.16], [6.33, 4.11, 36.18], [7.12, 1.67, 35.55], [7.93, 3.34, 34.61], [6.43, 4.37, 33.74], [6.96, 1.72, 32.9], [5.22, 2.17, 31.81], [6.05, 3.99, 31.3]], "relaxed_positions_A": [[0.03, 8.12, 7.48], [8.12, 2.02, 8.84], [8.12, 0.0, 10.23], [2.03, 2.03, 9.99], [2.02, 8.12, 11.37], [0.0, 0.0, 13.03], [2.03, 2.03, 13.03], [0.0, 2.03, 14.67], [0.0, 0.0, 15.93], [2.03, 2.03, 15.93], [2.03, 0.0, 17.18], [0.0, 0.0, 18.83], [2.03, 2.03, 18.83], [0.0, 2.03, 20.47], [0.0, 0.0, 21.73], [2.03, 2.03, 21.73], [2.03, 0.0, 22.98], [0.0, 0.0, 24.62], [2.03, 2.03, 24.62], [8.11, 2.03, 26.25], [0.02, 0.01, 27.48], [2.02, 2.01, 27.57], [1.99, 8.11, 28.77], [6.63, 1.89, 30.23], [0.03, 4.06, 7.48], [8.12, 6.08, 8.84], [8.12, 4.06, 10.23], [2.03, 6.09, 9.99], [2.02, 4.06, 11.37], [0.0, 4.06, 13.03], [2.03, 6.09, 13.03], [0.0, 6.09, 14.67], [0.0, 4.06, 15.93], [2.03, 6.09, 15.93], [2.03, 4.06, 17.18], [0.0, 4.06, 18.83], [2.03, 6.09, 18.83], [0.0, 6.09, 20.47], [0.0, 4.06, 21.73], [2.03, 6.09, 21.73], [2.03, 4.06, 22.98], [0.0, 4.06, 24.62], [2.03, 6.09, 24.62], [8.11, 6.08, 26.25], [0.0, 4.04, 27.5], [2.02, 6.11, 27.55], [2.0, 4.07, 28.74], [8.11, 5.16, 30.2], [4.08, 8.12, 7.48], [4.06, 2.02, 8.84], [4.06, 0.0, 10.23], [6.09, 2.03, 9.99], [6.08, 8.12, 11.37], [4.06, 0.0, 13.03], [6.09, 2.03, 13.03], [4.06, 2.03, 14.67], [4.06, 0.0, 15.93], [6.09, 2.03, 15.93], [6.09, 0.0, 17.18], [4.06, 0.0, 18.83], [6.09, 2.03, 18.83], [4.06, 2.03, 20.47], [4.06, 0.0, 21.73], [6.09, 2.03, 21.73], [6.09, 0.0, 22.98], [4.06, 0.0, 24.62], [6.09, 2.03, 24.62], [4.06, 2.03, 26.3], [4.07, 8.11, 27.56], [6.08, 2.05, 27.49], [6.15, -0.0, 28.78], [3.89, 3.17, 30.32], [4.08, 4.06, 7.48], [4.06, 6.08, 8.84], [4.06, 4.06, 10.23], [6.09, 6.09, 9.99], [6.08, 4.06, 11.37], [4.06, 4.06, 13.03], [6.09, 6.09, 13.03], [4.06, 6.09, 14.67], [4.06, 4.06, 15.93], [6.09, 6.09, 15.93], [6.09, 4.06, 17.18], [4.06, 4.06, 18.83], [6.09, 6.09, 18.83], [4.06, 6.09, 20.47], [4.06, 4.06, 21.73], [6.09, 6.09, 21.73], [6.09, 4.06, 22.98], [4.06, 4.06, 24.62], [6.09, 6.09, 24.62], [4.07, 6.1, 26.28], [4.04, 4.08, 27.53], [6.11, 6.08, 27.51], [6.09, 4.07, 28.79], [5.67, 6.38, 30.46], [5.48, 6.56, 48.52], [3.86, 7.37, 47.59], [4.67, 0.88, 46.67], [5.48, 6.56, 45.91], [6.3, 0.06, 44.96], [4.68, 0.89, 43.97], [5.5, 6.58, 43.34], [3.88, 7.38, 42.35], [4.69, 0.89, 41.32], [5.5, 6.57, 40.78], [6.31, 0.08, 39.75], [4.69, 0.89, 38.72], [5.5, 6.57, 38.19], [3.88, 7.38, 37.16], [4.67, 0.9, 36.11], [5.53, 6.6, 35.61], [6.28, 0.09, 34.51], [4.61, 0.81, 33.49], [5.42, 6.53, 33.01], [3.78, 7.14, 31.98], [4.32, 0.56, 30.8], [2.23, 0.07, 48.52], [0.61, 0.88, 47.59], [1.42, 2.5, 46.67], [2.24, 0.07, 45.91], [3.05, 1.68, 44.96], [1.44, 2.51, 43.97], [2.26, 0.08, 43.34], [0.63, 0.89, 42.35], [1.44, 2.51, 41.32], [2.25, 0.08, 40.78], [3.06, 1.7, 39.75], [1.44, 2.51, 38.72], [2.25, 0.08, 38.19], [0.63, 0.89, 37.16], [1.45, 2.49, 36.15], [2.26, 0.05, 35.52], [3.08, 1.71, 34.58], [1.43, 2.5, 33.59], [2.17, 0.0, 32.83], [0.56, 1.04, 31.97], [1.39, 2.64, 30.95], [3.86, 3.31, 48.52], [2.23, 4.12, 47.59], [3.04, 5.75, 46.67], [3.86, 3.31, 45.91], [4.68, 4.93, 44.96], [3.06, 5.76, 43.97], [3.88, 3.33, 43.34], [2.25, 4.13, 42.35], [3.06, 5.76, 41.32], [3.88, 3.32, 40.78], [4.69, 4.95, 39.75], [3.06, 5.76, 38.72], [3.88, 3.33, 38.19], [2.25, 4.13, 37.16], [3.14, 5.73, 36.16], [3.89, 3.31, 35.6], [4.69, 4.99, 34.62], [3.03, 5.69, 33.58], [3.89, 3.24, 33.02], [2.28, 4.08, 32.08], [2.84, 5.69, 30.9], [0.61, 4.94, 48.52], [7.1, 5.75, 47.59], [7.91, 7.37, 46.67], [0.61, 4.94, 45.91], [1.43, 6.55, 44.96], [7.93, 7.38, 43.97], [0.63, 4.95, 43.34], [7.12, 5.76, 42.35], [7.93, 7.38, 41.32], [0.63, 4.95, 40.78], [1.44, 6.57, 39.75], [7.93, 7.39, 38.72], [0.63, 4.95, 38.19], [7.12, 5.76, 37.16], [7.97, 7.37, 36.09], [0.68, 4.95, 35.58], [1.35, 6.61, 34.48], [7.86, 7.39, 33.44], [0.64, 4.94, 32.93], [6.99, 5.52, 32.01], [0.23, 7.95, 30.52], [7.1, 1.69, 48.52], [5.48, 2.5, 47.59], [6.29, 4.12, 46.67], [7.11, 1.69, 45.91], [7.92, 3.31, 44.96], [6.31, 4.14, 43.97], [7.13, 1.71, 43.34], [5.5, 2.51, 42.35], [6.31, 4.14, 41.32], [7.12, 1.7, 40.78], [7.93, 3.32, 39.75], [6.31, 4.14, 38.72], [7.12, 1.7, 38.19], [5.5, 2.51, 37.16], [6.33, 4.12, 36.19], [7.12, 1.68, 35.56], [7.93, 3.34, 34.6], [6.43, 4.36, 33.74], [6.96, 1.72, 32.92], [5.21, 2.18, 31.81], [6.05, 3.99, 31.29]], "largest_force_eV_per_A": 0.037}, "notes_on_the_results": {"warnings": ["LaOF's bare levels, and so the dipole, are those of its partly filled plane, and may be far from a real surface's. So may the line-up, where the crystals hardly bond.", "The joined cell has rearranged, moving an atom of F in LaOF by 3.5 Å, and another search could end elsewhere.", "The crystals have begun to react or mix, and the values include that. These atoms have lost at least half of their shortest bonds to their own crystal, and are bonded to the other: 1 O of ZrO₂ (from Zr to La).", "Alone, the slab of LaOF has rearranged, moving an atom of F by 2.4 Å. Its bare levels are that slab's, and the work is measured against it."]}, "run_times": ["structure search with the learned potential PET-MAD and D3 (201 atoms): 605 s on 16 vCPUs (AMD EPYC).", "r²SCAN+rVV10 potentials and edges of a bulk crystal in our DFT code, 2 runs (6 atoms): 4 s each on 16 vCPUs (AMD EPYC).", "HSE06 band edges of a bulk crystal in our DFT code, 2 runs (6 atoms): 6 to 8 s each on 16 vCPUs (AMD EPYC).", "r²SCAN+rVV10 relaxation of a slab in our DFT code, 3 runs (96 to 201 atoms): 87 to 571 s each on 16 vCPUs (Intel Xeon).", "r²SCAN+rVV10 single point of a slab in our DFT code (201 atoms): 234 s on 60 vCPUs (Intel Xeon).", "r²SCAN+rVV10 single point of a slab in our DFT code, 2 runs (96 to 105 atoms): 143 to 260 s each on 16 vCPUs (Intel Xeon)."]}